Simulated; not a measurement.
{"formula": "La4FeOS6", "space_group": "P6_3mc", "property": "magnetic ground state among collinear orders", "method": {"name": "r²SCAN", "program": "dft", "known_error": "On insulators without a U in our tests, it told rightly whether a magnet has a net moment or is an antiferromagnet in 124 of 135, missed measured ordered moments by 0.4 μB on average, and gave an order to 9 of 22 that really have none. Its competing phases and elements may have used any of our builds. Put on one zero, their energies agreed within 0.13 meV per atom in nine of ten, but about one magnetic run in fifty ended in another state."}, "notes": ["The moments are spins alone, and a site's is that within a sphere whose radius is about 0.4 of its atom's shortest bond.", "A label such as S1 counts that element's sites, in the structure's order."], "caution": "Some of these results are doubtful; see the notes after them.", "structure": {"cell": {"a": 9.49, "c": 6.824}, "sites": [["La", "2b", "1/3", "2/3", 0], ["La", "6c", 0.1967, 0.8033, 0.466], ["Fe", "2a", 0, 0, 0.2824], ["O", "2b", "1/3", "2/3", 0.3449], ["S", "6c", 0.1198, 0.8802, 0.0683], ["S", "6c", 0.4698, 0.5302, 0.7458]], "relaxed_in": "r²SCAN", "starting_structure": "a guess, made by putting other elements into a known structure and scaling its cell"}, "values": {"magnetic_order": "ferromagnetic", "kind_of_order_is_decided_in_this_method": false, "net_moment_μB_per_formula_unit": 4.0, "magnetisation_T": 0.18, "site_moments_μB": {"Fe": 3.4, "S1": 0.09}, "list_of_orders_from_another_structure_or_filling": [{"order": "spins opposed in half of the Fe–Fe pairs at 3.42 Å and 2/3 at 9.48 Å", "energy_meV_per_magnetic_atom": -74}, {"order": "spins opposed in all of the Fe–Fe pairs at 3.42 Å and 2/3 at 9.48 Å", "energy_meV_per_magnetic_atom": -65}, {"order": "spins opposed in none of the Fe–Fe pairs at 3.42 Å and 2/3 at 9.48 Å", "energy_meV_per_magnetic_atom": -0.2}, {"order": "parallel spins", "energy_meV_per_magnetic_atom": 0}]}, "ground_state": {"method": "r²SCAN", "program": "dft", "energy_above_hull_meV_per_atom": 32}, "notes_on_the_results": {"notes": ["By their coarse meshes of k-points, the list's energies can be several meV off.", "Another structure of this formula, one built by analogy with a form of Nd₄FeOS₆, in space group P3m1, lies 5 meV per atom below the crystal.", "The magnetic order is undecided, since an order that lay near or below parallel spins in rougher runs has no final run on this structure. The values are for the lowest that has one.", "This is the lowest state found from 11 collinear starts. The list's distances and energies, per Fe, are from rougher runs with fewer k-points, on the structure to which parallel spins first relaxed. With the two compared states relaxed and with the full k-points, the best other state lies 7.9 meV per Fe higher. The list leaves out further states, from +21 up. In the list, the states at −0.2 and 0 are metals.", "Parallel spins gain 102 meV per Fe on leaving the crystal's symmetry, under which the electrons share a degenerate level's orbitals equally. That comes from filling some of those orbitals rather than others, together with the distortion, and mostly from the filling if the atoms hardly move.", "A distortion to a lower symmetry strains the crystal by up to 1.0% and shifts atoms by up to 0.09 Å, which is averaged out in the structure that is given. Before that averaging, half of Fe has 6 S at 2.43 to 2.84 Å and half has 6 S at 2.41 to 2.94 Å.", "Another order, which lay 0.2 meV per Fe below parallel spins in the rougher runs, has no final run on this state's structure. So their lead may be smaller.", "The list is from before parallel spins gained 102 meV per Fe, so its differences hold much of that gain, and aren't couplings of the spins.", "Without a U, the gap in r²SCAN of a compound with moments on an open d shell can be several times too narrow."]}}